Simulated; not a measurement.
{"formula": "InP5", "space_group": "Pmc2_1", "property": "Seebeck coefficient against doping and temperature", "of": {"carriers": "electrons"}, "method": {"name": "Boltzmann equation at a constant relaxation time, on HSE06's bands with spin–orbit coupling, as our own script fitted them to its levels and r²SCAN's", "program": "The DFT code and BoltzTraP2 26.3.1", "known_error": "In our tests on 16 doped crystals with gaps under 1 eV in r²SCAN, it missed 66 measured coefficients by 20 μV/K in the median, and nine in ten by under 70. Our checks add no k-points between the lines that a note describes, so a value can occasionally be off by several times what they show, above all where many bands cross near an edge, as in a supercell."}, "notes": ["Each mass is that of one parabolic band with as many electrons and the same conductivity or Seebeck coefficient. Those are of the electrons alone, and count the undoped crystal's own among them.", "The values without an axis are for grains of all orientations side by side.", "While one sign of carrier conducts, the coefficient depends on how the relaxation time changes with energy, and not on its length. The second set of values has scattering in proportion to the density of states, which in doped crystals missed measurements by more, nearly always falling short, and sometimes had the wrong sign.", "Doping only moves the Fermi level in the static crystal's bands, which is crude at 10²¹ per cm³. Phonon drag and polarons are left out, and whether the crystal can be so doped or so heated isn't calculated."], "caution": "Some of these results are doubtful; see the notes after them.", "values": {"net_doping_per_cm3": [1e+18, 1e+19, 1e+20, 1e+21], "seebeck_coefficient_microvolt_per_K": {"300 K": [-456, -263, -104, -59], "600 K": [-571, -375, -198, -98], "900 K": [-428, -454, -271, -127]}, "seebeck_coefficient_with_scattering_by_density_of_states_microvolt_per_K": {"300 K": [-388, -202, -63, 11], "600 K": [-491, -295, -114, 1], "900 K": [-420, -356, -168, -28]}, "seebeck_coefficient_by_axis_microvolt_per_K": {"a": {"300 K": [-449, -256, -86, -47], "600 K": [-540, -344, -160, -92], "900 K": [-258, -418, -239, -130]}, "b": {"300 K": [-446, -254, -101, -31], "600 K": [-557, -361, -182, -62], "900 K": [-478, -429, -243, -92]}, "c": {"300 K": [-482, -288, -119, -84], "600 K": [-611, -415, -238, -126], "900 K": [-458, -497, -312, -149]}}, "conductivity_over_relaxation_time_1e18_per_ohm_m_s": {"300 K": [0.058, 0.57, 5.0, 28], "600 K": [0.046, 0.46, 4.2, 27], "900 K": [0.051, 0.36, 3.4, 24]}, "conductivity_over_relaxation_time_by_axis_1e18_per_ohm_m_s": {"a": {"300 K": [0.039, 0.38, 3.2, 8.1], "600 K": [0.027, 0.27, 2.2, 9.0], "900 K": [0.03, 0.18, 1.6, 9.1]}, "b": {"300 K": [0.091, 0.88, 7.2, 34], "600 K": [0.068, 0.67, 5.9, 30], "900 K": [0.064, 0.47, 4.3, 25]}, "c": {"300 K": [0.043, 0.44, 4.6, 42], "600 K": [0.044, 0.44, 4.5, 42], "900 K": [0.061, 0.42, 4.2, 39]}}, "undoped_seebeck_coefficient_microvolt_per_K": {"600 K": -79, "900 K": -13}, "undoped_seebeck_coefficient_with_scattering_by_density_of_states_microvolt_per_K": {"600 K": -322, "900 K": -152}, "undoped_seebeck_coefficient_by_axis_microvolt_per_K": {"a": {"600 K": 263, "900 K": 211}, "b": {"600 K": -394, "900 K": -166}, "c": {"600 K": null, "900 K": null}}, "undoped_conductivity_over_relaxation_time_1e18_per_ohm_m_s": {"600 K": 0.0011, "900 K": 0.036}, "undoped_conductivity_over_relaxation_time_by_axis_1e18_per_ohm_m_s": {"a": {"600 K": 0.00093, "900 K": 0.027}, "b": {"600 K": 0.0012, "900 K": 0.039}, "c": {"600 K": 0.0011, "900 K": 0.043}}, "undoped_carriers_of_each_sign_per_cm3": {"600 K": 1.3e+16, "900 K": 5.2e+17}, "fermi_level_above_the_conduction_band_bottom_eV": {"300 K": [-0.07, 0.0, 0.09, 0.27], "600 K": [-0.21, -0.08, 0.05, 0.25], "900 K": [-0.37, -0.2, -0.01, 0.22]}, "conductivity_mass_in_electron_masses": {"300 K": [0.49, 0.5, 0.56, 1.0], "600 K": [0.61, 0.61, 0.67, 1.1], "900 K": [0.78, 0.79, 0.84, 1.2]}, "seebeck_mass_in_electron_masses": {"300 K": [0.75, 0.76, 0.81, 2.0], "600 K": [0.91, 0.92, 1.0, 1.8], "900 K": [1.2, 1.2, 1.2, 1.6]}, "highest_power_factor_over_relaxation_time_1e10_W_per_m_K2_s": {"300 K": 9.7, "600 K": 26, "900 K": 40}, "doping_at_that_power_factor_per_cm3": {"300 K": 1e+21, "600 K": 1e+21, "900 K": 8e+20}, "seebeck_coefficient_at_that_power_factor_microvolt_per_K": {"300 K": -59, "600 K": -98, "900 K": -138}, "with_a_coefficient_of_at_least_100_microvolt_per_K": {"highest_power_factor_over_relaxation_time_1e10_W_per_m_K2_s": {"300 K": 5.5, "600 K": 26}, "doping_at_that_power_factor_per_cm3": {"300 K": 6e+19, "600 K": 9e+20}, "seebeck_coefficient_at_that_power_factor_microvolt_per_K": {"300 K": -135, "600 K": -101}}, "gap_of_these_bands_eV": 0.9}, "structure": {"cell": {"a": 6.447, "b": 6.603, "c": 11.988}, "sites": [["In", "2a", 0, 0.0239, 0], ["In", "2b", 0.5, 0.2455, 0.3318], ["P", "2a", 0, 0.3619, 0.2941], ["P", "2a", 0, 0.3121, 0.8195], ["P", "2a", 0, 0.3952, 0.1158], ["P", "2b", 0.5, 0.1421, 0.9793], ["P", "2b", 0.5, 0.3209, 0.8247], ["P", "2b", 0.5, 0.3847, 0.1066], ["P", "4c", 0.251, 0.394, 0.568], ["P", "4c", 0.2528, 0.1831, 0.7172]], "relaxed_in": "r²SCAN+rVV10", "starting_structure": "a guess, made by putting other elements into another crystal's structure, and relaxing or resizing it with learned potentials"}, "ground_state": {"method": "r²SCAN+rVV10", "program": "dft", "energy_above_hull_meV_per_atom": 103, "magnetic_order": "none"}, "notes_on_the_results": {"notes": ["The bands are r²SCAN's, corrected by a fit to HSE06's own levels at 35 k-points. Near the edges the fit misses a point that is left out of it by about 5 meV, on average.", "The bands have a gap of 0.90 eV, against a gap of 0.65 eV in r²SCAN with spin–orbit coupling. HSE06 was made self-consistent on a thin k-mesh, which can widen a narrow gap by about 0.05 eV.", "Within 0.3 eV of their bottom, the conduction bands have minima at a point near k = (0, 0.4, 0) (2 valleys, in one spin–orbit branch), at a point near k = (0, 0.4, 0) (2 valleys, in one spin–orbit branch, 0.02 eV higher), at a point near k = (0.5, 0.28, 0) (2 valleys, in one spin–orbit branch, 0.20 eV higher), at a point near k = (0.5, 0.28, 0) (2 valleys, in one spin–orbit branch, 0.23 eV higher) and further off at other points. Here k is in the reciprocal axes of the conventional cell. Valleys with a barrier of under 15 meV between them count as one. Where the coupling parts the spins, a valley that is named for a point may lie beside it. Where two bands cross, the interpolation can make the crossing look like a valley.", "The sums count the calculated bands' states within 1.2 eV of the band edges, with BoltzTraP2's limit on the Fermi function's argument (fd._FD_XMAX) set to 60. For the second set, our script finds the mean squared velocity at each energy in bins of 0.005 meV, on up to eight randomly shifted k-meshes.", "BoltzTraP2 interpolated the bands from 1,173 k-points that symmetry leaves distinct, and misses further points near the edges by about 1 meV. The crystal's lattice planes lie up to 12.0 Å apart, so each k-point near a band edge was put on a line of 16 across the zone, at right angles to those planes. As a check, the sums were repeated with lines of half as many, and with a Fourier series that is smoother from one line to the next, each time with other random shifts. That changes the given tables of Seebeck coefficients and conductivities by 4% or less, with a coefficient's size taken as at least 86 μV/K and at most 500. Any that it changes by over 5%, or doesn't give, is null, as is an axis's coefficient wherever its conductivity is. So is any mass or power factor that rests on one, or itself changes by over 10%, or whose best doping isn't settled.", "The undoped crystal's own electrons and holes change the coefficient by 10 μV/K or more up to 10¹⁸ per cm³ at 900 K, and the second set's often at heavier doping and lower temperature too. Those values hang on the gap, and on giving electrons and holes the same relaxation time.", "The undoped values hang on the gap, and the coefficient above all on the assumption that electrons and holes have the same relaxation time. At 600 K they hold only for a perfect crystal, since a real one's defects can outnumber so few carriers. At 300 K so few carriers cross the gap that they aren't given.", "The highest power factor is sought among the dopings of 10¹⁷ to 10²¹ per cm³ that give the coefficient the carriers' own sign, and leave the Fermi level within 0.5 eV of the gap. At 300 and 600 K it is still rising at one of those limits. At 300 and 600 K its coefficient is under 100 μV/K in size, so the carriers' own conduction of heat would leave a poor thermoelectric.", "The remaining notes are on the crystal's structure and ground state.", "The crystal's strongest bonds, judged by their lengths, formed layers before its relaxation, and now form a three-dimensional network.", "At its size, the gap in r²SCAN+rVV10 is typically 20 to 40% too narrow, by our tests, and can be under half the real one."]}, "run_times": {"this_property": ["r²SCAN single point, 2 runs (24 atoms): 14 s (18 k-points) and 22 s (72 k-points) on 4 vCPUs (AMD EPYC).", "r²SCAN single point with band energies, 3 runs (24 atoms, 48 k-points): from 13 s (bands at 26 k-points) to 17 s (bands at 72 k-points) on 16 vCPUs (AMD EPYC), summing to 44 s.", "r²SCAN+SOC single point with band energies, 10 runs (24 atoms, 48 k-points): from 26 s (bands at 2 k-points) to 4.0 min (bands at 69 k-points) on 16 vCPUs (Intel Xeon), summing to 17 min.", "Gaussian-process model of a hybrid's correction to the bands, 3 runs: 3 s each on 4 vCPUs (AMD EPYC), summing to 9 s.", "HSE06+SOC single point with band energies, 2 runs (24 atoms, 8 k-points, light settings): 5.1 min (bands at 12 k-points) and 7.5 min (bands at 18 k-points) on 32 vCPUs (Intel Xeon).", "r²SCAN+SOC single point with band energies, 9 runs (24 atoms, 48 k-points): from 1.7 min to 5.1 min (both of those: bands at 88 k-points) on 16 vCPUs (Intel Xeon), summing to 25 min.", "BoltzTraP2, band interpolation and Boltzmann transport, 3 runs (24 atoms, 28 bands): from 25 s to 33 s (both of those: 1,173 irreducible k-points) on 4 vCPUs (AMD EPYC), summing to 85 s.", "BoltzTraP2, band interpolation and search for valleys (24 atoms, 28 bands, 389 irreducible k-points): 7 s on 4 vCPUs (AMD EPYC).", "Together these used 18 vCPU-hours."]}}